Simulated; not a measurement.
{"formula": "Ra3MgTa2O9", "space_group": "P-3m1", "property": "band gap", "method": {"name": "HSE06, without phonons or spin–orbit coupling, but for the values that name the coupling", "program": "dft"}, "notes": ["The change that spin–orbit coupling makes to the gap is from HSE06 made self-consistent with it.", "The remaining notes are on the crystal's structure and ground state.", "Nearly all the compounds of Ra from which the hull is built are copies of like elements' compounds, so a missing competing phase is likelier than usual."], "values": {"band_gap_eV": 4.95, "gap_type": "indirect", "valence_top_at": "A", "conduction_bottom_at": "Γ", "least_direct_gap_eV": 4.99, "least_direct_gap_at": "Γ", "band_gap_with_spin_orbit_eV": 4.76, "gap_type_with_spin_orbit": "direct, or nearly so", "least_direct_gap_with_spin_orbit_eV": 4.76}, "structure": {"cell": {"a": 5.863, "c": 7.201}, "sites": [["Ra", "1a", 0, 0, 0], ["Ra", "2d", "1/3", "2/3", 0.3357], ["Mg", "1b", 0, 0, 0.5], ["Ta", "2d", "1/3", "2/3", 0.8242], ["O", "3e", 0.5, 0, 0], ["O", "6i", 0.1738, 0.8262, 0.6774]], "relaxed_in": "r²SCAN", "starting_structure": "a guess, made by putting other elements into another crystal's structure, with its cell estimated from like compounds, by learned potentials and a fit to DFT's volumes"}, "ground_state": {"method": "r²SCAN", "program": "dft", "energy_above_hull_meV_per_atom": 0, "band_gap_eV": 3.95, "band_gap_with_spin_orbit_eV": 3.8, "magnetic_order": "none"}, "notes_on_the_results": {"on_the_method": {"known_error": "In our tests on 35 oxides of early transition metals to which it gave over 4 eV, HSE06's gap was always wider than the measured one, mostly an edge of absorption, by 1.0 eV on average."}}, "run_times": {"this_property": ["HSE06 single point with band energies (15 atoms, 36 k-points, bands at 3 k-points): 31 s on 16 vCPUs (Intel Xeon).", "HSE06 single point (15 atoms, 18 k-points): 10 s on 16 vCPUs (Intel Xeon).", "HSE06+SOC single point (15 atoms, 18 k-points): 2.8 min on 32 vCPUs (Intel Xeon).", "Together these used 1.7 vCPU-hours."]}}